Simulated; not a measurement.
{"material": "Pnma Sr₂Si(100) on Fm-3m YN(100)", "family": "junctions of semiconductors and insulators", "design": {"substrate": "YN", "film": "Sr2Si", "fit": 1}, "method": "One abrupt interface between two stoichiometric slabs in vacuum, at 0 K, with the film strained to the substrate. Indices are on the axes of each space group's standard setting. Each crystal was relaxed beforehand in r²SCAN+rVV10 in VASP. The learned potential PET-MAD ranked its faces and endings, and with D3 chose the arrangement, and but for magnetic metals and some other magnets set the film's thinning and inner displacements and each slab's far face, which DFT holds as they are. r²SCAN+rVV10 in our DFT code (PAW, 480 eV, dipole correction) relaxed up to 6 Å on each side of the interface, and the same atoms of each slab alone, for up to three pairs of endings. The values are those of the pair with the highest work of separation less the cost of its two cuts, which is the potential's less what the bare slabs gain in DFT. Band edges are those of the unstrained bulk crystals in HSE06, plus any spin–orbit shift from r²SCAN in VASP, lined up by the atoms' potentials in each slab's middle, and followed to the interface along any field there.", "check_against_measurements": {"summary": "The valence offsets were compared with published measurements on 103 pairs, whatever face was measured, and the conduction offsets on 40, many of them derived from measured gaps. They were 0.91 and 0.93 eV off (root mean square). Half of the valence offsets were within 0.38 eV, but 19 missed by over 1 eV, and the worst by 3.9 eV. Sorted afterwards, those with a face that is said to be made neutral by a partly filled plane, or with a warning of a field, did no better than predicting no change, and those with a gap of over 6 eV were about 1.2 eV off. The work and the dipole are unchecked. About a fifth of the library was added after this comparison: most of its magnets, ordered alloys and semimetals, every crystal of over 24 atoms, and those with Pr, Nd or a noble gas.", "properties": {"valence offset": {"bar": "missed, with a mean error in a change of 0.92 eV, against a bar of 0.35 and 1.76 for predicting no change", "least_change_taken_as_resolved": "0.95 eV"}, "conduction offset": {"bar": "missed, with a mean error in a change of 0.70 eV, against a bar of 0.35 and 1.42 for predicting no change", "least_change_taken_as_resolved": "0.95 eV"}}}, "known_limit": "Our DFT code often warns that a k-mesh, which is shifted off Γ, lacks the crystal's symmetry. For 107 bulk crystals with that warning, the HSE06 gaps were within 0.1 eV of VASP's. Its effect on the slabs is untested.", "warnings": ["Nothing tests how far the two crystals would react in time, or whether this interface could be grown. Other faces, endings or oxygen contents can give very different values."], "caution": "Some of these results are doubtful; see the notes after them.", "substrate": {"formula": "YN", "space_group": "Fm-3m", "lattice_lengths_A": [4.887, 4.887, 4.887], "face": "(100)", "cells_in_the_ending": 1, "outer_planes_before_relaxing": "YN, YN at 2.4 Å", "on_the_relaxed_bare_face": "each element's outermost atom lies at a depth of 0.0 Å for Y and 0.0 Å for N", "hse06_gap_eV": 1.06, "r2scan_rvv10_gap_without_spin_orbit_coupling_eV": 0.55, "spin_orbit_coupling_included": true, "bare_ionisation_energy_eV": 4.01, "bare_electron_affinity_eV": 2.94}, "film": {"formula": "Sr2Si", "space_group": "Pnma", "lattice_lengths_A": [8.091, 5.12, 9.56], "face": "(100)", "cells_in_the_ending": 1, "outer_planes_before_relaxing": "Sr, Sr at 1.1 Å, Si₂ at 1.9 Å, Sr at 2.7 Å", "on_the_relaxed_bare_face": "each element's outermost atom lies at a depth of 0.0 Å for Sr and 1.3 Å for Si", "note": "The lattice lengths are the unstrained crystal's, and the bare levels the strained film's.", "hse06_gap_eV": 0.79, "r2scan_rvv10_gap_without_spin_orbit_coupling_eV": 0.59, "spin_orbit_coupling_included": true, "bare_ionisation_energy_eV": 2.31, "bare_electron_affinity_eV": 1.52}, "fit": "1 cell of Sr₂Si(100) on 4 of YN(100), with [010] along [001], in 47.8 Å² and 116 atoms; the film is strained by +2.2% and −4.6% in the plane and +0.7% along its normal", "values": {"valence_offset_eV": 1.48, "conduction_offset_eV": 1.21, "work_of_separation_J_per_m2": 0.64, "shortest_distance_across_A": 2.65, "interface_dipole_eV": -0.22, "alignment": "a broken gap (type III), with the lower conduction edge in YN and the higher valence edge in Sr₂Si"}, "standard_errors": {"valence_offset_eV": 0.2, "conduction_offset_eV": 0.2, "interface_dipole_eV": 0.2}, "definitions": {"valence_offset_eV": "The film's valence edge less the substrate's.", "conduction_offset_eV": "The film's conduction edge less the substrate's.", "work_of_separation_J_per_m2": "The energy to part the interface into two relaxed slabs, with the film still strained.", "shortest_distance_across_A": "The shortest distance between an atom of the substrate and one of the film.", "interface_dipole_eV": "How far joining raises the film's levels against the substrate's, from where a common vacuum level puts them.", "standard_errors": "Rough allowances for tied endings, a field in a slab, charge in r²SCAN's bands or a semimetal's gap on the k-mesh. They aren't statistical, and leave out the method's own error."}, "search": ["the learned potential PET-MAD, with D3's dispersion, relaxed 32 placings, and has a work of separation of 0.75 J/m² for this one", "YN ends, before relaxing and in one cell of its face, in YN, YN at 2.4 Å", "Sr₂Si ends, before relaxing and in one cell of its face, in Sr, Sr at 1.1 Å, Si₂ at 1.9 Å, Sr at 2.7 Å"], "other_endings": [], "bonding": "shortest distance across 2.65 Å (Sr–N, the film's atom first); contacts within 1.17 times their covalent radii and 0.7 Å of both atoms' shortest: Sr–N 4.2 per nm² at 2.65–2.82 Å", "structure": {"cell_A": [[3.455, 3.455, 0.0], [-6.911, 6.911, 0.0], [0.0, 0.0, 61.44]], "symbols": "Y N Y N Y N Y N Y N Y N Y N Y N Y N Y N Y N Y N Y N Y N Y N Y N Y N Y N Y N Y N Y N Y N Y N Y N Y N Y N Y N Y N Y N Y N Y N Y N Y N Y N Y N Y N Y N Y N Y N Y N Sr Sr Si Si Sr Sr Sr Sr Si Si Sr Sr Sr Sr Si Si Sr Sr Sr Sr Si Si Sr Sr Sr Sr Si Si Sr Sr Sr Sr Si Si Sr Sr", "substrate_atoms": 80, "positions_from_the_learned_potential_A": [[-1.73, 5.18, 6.73], [-0.0, 6.91, 6.77], [-3.45, 3.46, 9.11], [-1.73, 5.18, 9.1], [-1.73, 5.18, 11.57], [-0.0, 3.46, 11.57], [-0.0, 6.91, 14.01], [-1.73, 5.18, 14.01], [-1.73, 5.18, 16.45], [-3.46, 6.91, 16.45], [-3.46, 3.46, 18.9], [-1.73, 5.18, 18.9], [-1.73, 5.18, 21.34], [-0.0, 3.46, 21.34], [-3.46, 3.46, 23.78], [-1.73, 5.18, 23.78], [-1.75, 5.2, 26.22], [-3.46, 6.91, 26.3], [-3.44, 3.44, 28.59], [-1.71, 5.16, 28.77], [-1.73, 8.64, 6.73], [-3.46, 6.91, 6.77], [-3.45, 6.91, 9.11], [-1.73, 8.64, 9.1], [-1.73, 8.64, 11.57], [-0.0, 6.91, 11.57], [-3.46, 6.91, 14.01], [-1.73, 8.64, 14.01], [-1.73, 8.64, 16.45], [-6.91, 6.91, 16.45], [-3.46, 6.91, 18.9], [-1.73, 8.64, 18.9], [-1.73, 8.64, 21.34], [-0.0, 6.91, 21.34], [-3.46, 6.91, 23.78], [-1.73, 8.64, 23.78], [-5.18, 5.19, 26.27], [-3.45, 10.36, 26.29], [-3.46, 6.92, 28.75], [-1.73, 8.64, 28.57], [-5.18, 8.64, 6.73], [3.45, 3.45, 6.77], [-6.91, 6.91, 9.11], [1.72, 1.73, 9.1], [1.73, 1.73, 11.57], [-3.46, 6.91, 11.57], [3.46, 3.46, 14.01], [-5.18, 8.64, 14.01], [1.73, 1.73, 16.45], [-0.0, 3.46, 16.45], [0.0, 0.0, 18.9], [1.73, 1.73, 18.9], [1.73, 1.73, 21.34], [-3.46, 6.91, 21.34], [0.0, 0.0, 23.78], [1.73, 1.73, 23.78], [-5.16, 8.62, 26.22], [0.0, 3.45, 26.25], [3.43, 3.48, 28.62], [1.7, 1.75, 28.83], [1.73, 5.18, 6.73], [-0.0, 3.45, 6.77], [0.0, 3.46, 9.11], [1.72, 5.18, 9.1], [1.73, 5.18, 11.57], [3.46, 3.46, 11.57], [-0.0, 3.46, 14.01], [1.73, 5.18, 14.01], [1.73, 5.18, 16.45], [-0.0, 6.91, 16.45], [0.0, 3.46, 18.9], [1.73, 5.18, 18.9], [-1.73, 1.73, 21.34], [3.46, 3.46, 21.34], [0.0, 3.46, 23.78], [1.73, 5.18, 23.78], [-1.72, 1.72, 26.2], [-0.01, 6.92, 26.27], [0.01, 3.45, 28.53], [-1.73, 1.73, 28.48], [-2.32, 9.2, 54.71], [1.81, 5.06, 54.26], [1.58, 1.85, 53.43], [-0.18, 7.07, 53.0], [-3.1, 6.53, 52.32], [-0.46, 3.89, 51.37], [-3.23, 10.12, 50.99], [-0.46, 7.34, 49.82], [-3.47, 6.89, 49.1], [1.72, 5.16, 49.05], [1.26, 2.18, 48.28], [-1.51, 4.94, 47.2], [-2.2, 9.1, 46.88], [1.94, 4.95, 45.81], [1.49, 1.97, 45.03], [-0.24, 7.15, 44.98], [-3.24, 6.68, 44.2], [-0.48, 3.92, 43.13], [-3.23, 10.12, 42.81], [-0.47, 7.37, 41.73], [-3.47, 6.89, 40.96], [1.72, 5.16, 40.9], [1.26, 2.18, 40.13], [-1.51, 4.94, 39.05], [-2.2, 9.1, 38.73], [1.94, 4.95, 37.66], [1.49, 1.97, 36.88], [-0.24, 7.15, 36.83], [-3.25, 6.7, 36.09], [-0.43, 3.87, 34.9], [-3.26, 10.16, 34.49], [-0.57, 7.47, 33.64], [-3.5, 6.94, 32.96], [1.66, 5.23, 32.56], [1.45, 1.99, 31.56], [-1.45, 4.89, 31.34]], "relaxed_positions_A": [[-1.73, 5.18, 6.73], [-0.0, 6.91, 6.77], [-3.45, 3.46, 9.11], [-1.73, 5.18, 9.1], [-1.73, 5.18, 11.57], [0.0, 3.46, 11.57], [0.0, 6.91, 14.01], [-1.73, 5.18, 14.01], [-1.73, 5.18, 16.45], [-3.46, 6.91, 16.45], [-3.46, 3.46, 18.9], [-1.73, 5.18, 18.9], [-1.73, 5.18, 21.34], [0.0, 3.46, 21.34], [-3.46, 3.46, 23.78], [-1.73, 5.18, 23.78], [-1.75, 5.21, 26.22], [-3.46, 6.91, 26.27], [-3.44, 3.44, 28.6], [-1.7, 5.16, 28.75], [-1.73, 8.64, 6.73], [-3.46, 6.91, 6.77], [-3.45, 6.91, 9.11], [-1.73, 8.64, 9.1], [-1.73, 8.64, 11.57], [0.0, 6.91, 11.57], [-3.46, 6.91, 14.01], [-1.73, 8.64, 14.01], [-1.73, 8.64, 16.45], [-6.91, 6.91, 16.45], [-3.46, 6.91, 18.9], [-1.73, 8.64, 18.9], [-1.73, 8.64, 21.34], [0.0, 6.91, 21.34], [-3.46, 6.91, 23.78], [-1.73, 8.64, 23.78], [-5.18, 5.18, 26.27], [-3.45, 10.36, 26.27], [-3.46, 6.92, 28.78], [-1.72, 8.63, 28.56], [-5.18, 8.64, 6.73], [3.45, 3.45, 6.77], [-6.91, 6.91, 9.11], [1.72, 1.73, 9.1], [1.73, 1.73, 11.57], [-3.46, 6.91, 11.57], [3.46, 3.46, 14.01], [-5.18, 8.64, 14.01], [1.73, 1.73, 16.45], [0.0, 3.46, 16.45], [0.0, 0.0, 18.9], [1.73, 1.73, 18.9], [1.73, 1.73, 21.34], [-3.46, 6.91, 21.34], [0.0, 0.0, 23.78], [1.73, 1.73, 23.78], [-5.16, 8.61, 26.22], [0.0, 3.45, 26.23], [3.44, 3.47, 28.63], [1.71, 1.75, 28.77], [1.73, 5.18, 6.73], [-0.0, 3.45, 6.77], [0.0, 3.46, 9.11], [1.72, 5.18, 9.1], [1.73, 5.18, 11.57], [3.46, 3.46, 11.57], [0.0, 3.46, 14.01], [1.73, 5.18, 14.01], [1.73, 5.18, 16.45], [0.0, 6.91, 16.45], [0.0, 3.46, 18.9], [1.73, 5.18, 18.9], [-1.73, 1.73, 21.34], [3.46, 3.46, 21.34], [0.0, 3.46, 23.78], [1.73, 5.18, 23.78], [-1.72, 1.72, 26.19], [-0.0, 6.91, 26.26], [0.01, 3.45, 28.52], [-1.72, 1.72, 28.45], [-2.33, 9.21, 54.69], [1.8, 5.07, 54.23], [1.57, 1.85, 53.41], [-0.19, 7.07, 52.98], [-3.11, 6.54, 52.3], [-0.47, 3.89, 51.35], [-3.24, 10.12, 50.97], [-0.47, 7.35, 49.8], [-3.47, 6.9, 49.08], [1.71, 5.17, 49.03], [1.25, 2.19, 48.26], [-1.51, 4.95, 47.18], [-2.21, 9.11, 46.86], [1.93, 4.96, 45.78], [1.48, 1.97, 45.01], [-0.25, 7.16, 44.96], [-3.25, 6.68, 44.18], [-0.49, 3.92, 43.11], [-3.24, 10.13, 42.79], [-0.48, 7.37, 41.71], [-3.47, 6.9, 40.94], [1.71, 5.17, 40.88], [1.25, 2.19, 40.11], [-1.51, 4.95, 39.03], [-2.21, 9.11, 38.71], [1.93, 4.96, 37.64], [1.48, 1.97, 36.86], [-0.25, 7.16, 36.81], [-3.28, 6.73, 36.02], [-0.45, 3.89, 34.96], [-3.31, 10.21, 34.46], [-0.59, 7.49, 33.62], [-3.51, 6.96, 32.83], [1.64, 5.26, 32.56], [1.41, 2.03, 31.56], [-1.44, 4.89, 31.37]], "largest_force_eV_per_A": 0.014}, "notes_on_the_results": {"warnings": ["The slab of Sr₂Si carries a field, by which its levels are put 0.12 eV higher at the interface than in its middle. The values are less sure for that.", "In r²SCAN's narrower gaps the two crystals' bands overlap, so charge that passes between them may make the offsets too small."]}, "run_times": ["structure search with the learned potential PET-MAD and D3 (116 atoms): 118 s on 16 vCPUs (Intel Xeon).", "r²SCAN+rVV10 potentials and edges of a bulk crystal in our DFT code, 2 runs (2 to 12 atoms): 4 to 6 s each on 16 vCPUs (AMD EPYC).", "HSE06 band edges of a bulk crystal in our DFT code, 2 runs (2 to 12 atoms): 5 to 10 s each on 16 vCPUs (AMD EPYC).", "r²SCAN+rVV10 relaxation of a slab in our DFT code, 3 runs (36 to 116 atoms): 30 to 298 s each on 16 vCPUs (AMD EPYC).", "r²SCAN+rVV10 single point of a slab in our DFT code, 3 runs (36 to 116 atoms): 21 to 384 s each on 16 vCPUs (AMD EPYC, Intel Xeon)."]}